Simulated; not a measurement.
{"formula": "SnAtBr", "space_group": "Pnma", "property": "Bader charges", "method": {"name": "r²SCAN+rVV10, with Bader's analysis of the density", "program": "our DFT code", "known_error": "In our tests on over 100 crystals, our DFT code's and VASP's mean charges of an element differed by 0.01 e in the median, and by about 0.3 e at most, in perchlorates, where our DFT code's match a calculation with all the electrons."}, "notes": ["A Bader charge is not an oxidation state: in a salt it's usually smaller, and in an alloy it also counts how the atoms share the space.", "Our own script averages the atoms' charges, and gives any maximum of the density on a bond between two like atoms of a non-metal or metalloid to those atoms.", "The values leave out spin–orbit coupling.", "The remaining notes are on the crystal's structure and ground state.", "Nearly all the compounds of At from which the hull is built are copies of like elements' compounds, so a missing competing phase is likelier than usual.", "Spin–orbit coupling, left out unless a result names it, is strong in At. In our r²SCAN tests it raised four astatides' formation energies by 0.2 eV per At atom, lowered KAtF₄'s by as much, and narrowed the astatides' gaps by up to 0.9 eV.", "The gap in r²SCAN+rVV10 is typically 20 to 30% too narrow, by our tests.", "With spin–orbit coupling a gap in r²SCAN+rVV10 is usually too narrow, so it needn't be nearer the real one than the gap without."], "values": {"mean_charges_e": {"Sn": 1.01, "At": -0.39, "Br": -0.62}, "mean_basin_volumes_Å3": {"Sn": 26.0, "At": 47.1, "Br": 33.2}}, "structure": {"cell": {"a": 8.958, "b": 4.427, "c": 10.726}, "sites": [["Sn", "4c", 0.1279, 0.25, 0.1569], ["At", "4c", 0.5054, 0.25, 0.833], ["Br", "4c", 0.3465, 0.25, 0.4481]], "relaxed_in": "r²SCAN+rVV10", "starting_structure": "a guess, made by putting other elements into another crystal's structure, with its cell estimated from like compounds, by learned potentials and a fit to DFT's volumes"}, "ground_state": {"method": "r²SCAN+rVV10", "program": "our DFT code", "energy_above_hull_meV_per_atom": 0, "magnetic_order": "none"}, "run_times": {"this_property": ["Our DFT code, r²SCAN+rVV10 single point with Bader charges (12 atoms, 108 k-points): 56 s on 4 vCPUs (Intel Xeon)."]}}